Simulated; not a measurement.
{"reaction": "IrCl3 + (CH3)2NNH2 → Ir(CH3N(CH3)NH)Cl2 + HCl", "what": "Protolysis in the gas: the CH3N(CH3)NH of (CH3)2NNH2 takes the place of Cl on Ir, and that leaves with its H.", "about": "One reaction of two uncharged molecules in the gas. The first is a precursor for atomic layer or chemical vapour deposition, a fragment of one or the product of its earlier exchanges, and the other a co-reactant, etchant, by-product or radical that it may meet. Such reactions run where doses overlap, and are only analogues of those on a surface. The reaction was listed by rule, so the same pair may react faster in another way, and its molecules may never have been made. Each is taken as a monomer, though some, such as BH3 and many of Al's, dimerise. Formulas show which atoms are joined, and no multiple bonds.", "method": {"program": "PySCF 2.15.1, in Gaussian basis sets with density fitting. Elements beyond Kr have scalar-relativistic core potentials, and lighter ones no relativity.", "search": "The learned potential OrbMol-v2 searched each molecule's shapes, conformers and spins. It sought the path from random guesses with the bonds half made, and by drawing the free molecules together, and followed each saddle down on both sides. Isomers of one complex are taken to interconvert freely.", "structures": "The lowest few forms of each molecule and the lowest path's saddles were relaxed in ωB97X-D3(BJ), in def2-TZVP with def2-SVP on C and H. So were that path's intermediates, and the reactants' complex and the deepest one where the potential binds them by over 34 kJ/mol, in one whole spin. That functional also gave the harmonic vibrations (by finite differences), the dipoles, the Mayer bond orders and the Hirshfeld charges, whose free atoms are spherical, spin-restricted Hartree–Fock ones.", "energies": "Single points on those structures in def2-TZVPD, with no counterpoise correction. ωB97M-V is the main method, and each molecule has the spin that is lowest in it. Open shells are unrestricted, and so is a singlet saddle, pair's complex or molecule with a partly filled d shell, where ωB97X-D3(BJ) finds that lower. Those states were tested for stability only in that functional, from which the others start. The d⁰ molecules of Cr, Ru and Os were tested too, unless a doubt says otherwise, but are taken as open shells only where all four functionals prefer that by 8 kJ/mol or more, since exact exchange favours it. Other singlet molecules are restricted and untested. r²SCAN has no exact exchange, and usually puts barriers too low. Spin–orbit coupling is left out, but for the levels of free O, OH and halogen atoms, which are from separate first-order PBE0 runs in our DFT code.", "CCSD(T)": "On restricted Hartree–Fock orbitals with a frozen core, in def2-TZVPP, plus MP2's change on going to def2-QZVPP. It isn't extrapolated to a complete basis. Transition metals' outer s and p shells, and the d shells of Ga to Br and In to I, are correlated in these valence bases with no counterpoise correction, which overbinds their saddles and complexes (by up to 26 kJ/mol, or 39%, in a few tests in MP2).", "thermal_terms": "Ideal gases at 1 bar, of rigid rotors with unscaled harmonic vibrations, each in one conformer. The entropy of modes under about 100 cm⁻¹ is damped by Grimme's formula. All the methods share these terms.", "rates": "Transition-state theory from the free reactants over each saddle, with Eckart's tunnelling. That is in series with their meeting, as hard spheres 5 Å across, and with the products' parting, by detailed balance with such a meeting (or for a single product, with its falling apart at kT/h). They're forward rates, in the limit of high pressure, with any complex in a steady state. An error of 10 kJ/mol changes one eightfold at 300 °C. The shared entropies' error can be tenfold too, and isn't in the spread."}, "known_errors": ["Against measurements on small molecules, ωB97M-V missed three of our five marks. Its reaction enthalpies are off by 7 kJ/mol on average (8%) in 27 cases with no transition metal, which passed, and by 20 (24%) in 14 with one, which missed. Its 16 rates of abstraction are off threefold on average, which passed. Its 12 other rates are off twentyfold, and their changes between like cases by 106%, which missed. The worst are its only two of transition metals: Ti(NMe2)4 with NH3 is ten million times too slow, for no known reason, and Fe(CO)4 with H2, which changes spin, 20,000 times too fast. Its 20 activation energies are off by 7 kJ/mol (42%), which missed. In that order CCSD(T), which lacks that Ti case, is off by 6%, 16%, elevenfold, eightfold and 21%. Four more cases have no calculated rate. Nearly all the rates are of silanes and germanes, and none is of Mo, W, Ru, Rh or Ir, nor of an exchange between centres, a silylation, an addition to an oxo or a transfer of O.", "In 47 random cases with a rate, most of them small, a separate search from other random starts gave one over ten times higher in 1 (2%), by 300,000 times, and over ten times lower in 2.", "DFT refines only the potential's lowest saddle for a stage, unless that fails. "], "molecules": {"IrCl3": {"spin": "triplet", "other_spins_over_it_kJ_mol": {"singlet": {"ωB97M-V": 14.1, "PW6B95-D3(BJ)": 18.3, "PBE0-D3(BJ)": 24.4, "r²SCAN-D4": 32.8}}, "reacting_bonds": ["Ir–Cl 2.18 Å, order 1.14"], "charges_e": ["Ir +0.28"], "dipole_D": 1.08, "symmetry_number": 2}, "(CH3)2NNH2": {"spin": "singlet", "reacting_bonds": ["H–N 1.01 Å, order 0.99"], "dipole_D": 1.7, "symmetry_number": 1}, "Ir(CH3N(CH3)NH)Cl2": {"spin": "singlet", "other_spins_over_it_kJ_mol": {"triplet": {"ωB97M-V": 17.9, "PW6B95-D3(BJ)": 19.0, "PBE0-D3(BJ)": 10.6, "r²SCAN-D4": 0.8}}, "reacting_bonds": ["Ir–N 1.92 Å, order 0.99; summed over that group's 2 donor atoms, 1.55"], "charges_e": ["Ir +0.18"], "dipole_D": 8.09, "symmetry_number": 1}, "HCl": {"spin": "singlet", "reacting_bonds": ["H–Cl 1.28 Å, order 0.99"], "dipole_D": 1.26, "symmetry_number": 1}}, "reaction_enthalpy_at_298_K_kJ_mol": {"ωB97M-V": -95.3, "PW6B95-D3(BJ)": -86.3, "PBE0-D3(BJ)": -81.6, "r²SCAN-D4": -73.8, "CCSD(T)": -109.8, "range": "36.0 kJ/mol, 40% of their mean size", "signs": "agree"}, "of_which_zero_point_kJ_mol": -7.7, "reaction_entropy_at_298_K_J_mol_K": -50.2, "ωB97M-V_reaction_free_energy_at_1_bar_kJ_mol": {"100 °C": -76.5, "200 °C": -71.4, "300 °C": -66.6, "400 °C": -61.8}, "paths": [{"whole_spin": "singlet", "tries": 88, "path": "The lowest found. A lower one may exist.", "stages": [{"no_barrier": "On the potential the free products can fall together into the reactants' complex with no barrier. ωB97X-D3(BJ) single points at 20 places on that approach, from +2 to -141 kJ/mol over those molecules in their lowest spins, show none over 4 kJ/mol, though one between two of them wouldn't show, and that functional and basis tend to bind more than ωB97M-V does."}]}, {"whole_spin": "triplet", "tries": 176, "path": "The lowest found. A lower one may exist.", "stages": [{"saddle_between": "the reactants' complex and the products' complex, by descents on the potential, whose saddle is like this one", "imaginary_mode_cm-1": "611i", "enthalpy_over_the_free_reactants_at_298_K_kJ_mol": {"ωB97M-V": -74.5, "PW6B95-D3(BJ)": -63.1, "PBE0-D3(BJ)": -75.2, "r²SCAN-D4": -75.8, "range": "12.7 kJ/mol, 18% of their mean size", "signs": "agree"}, "of_which_zero_point_kJ_mol": -7.6, "entropy_at_298_K_J_mol_K": -188.3, "parting": ["Ir–Cl 2.76 Å, order 0.29", "H–N 1.45 Å, order 0.23"], "forming": ["Ir–N 2.05 Å, order 0.64; summed over that group's 2 donor atoms, 1.21", "H–Cl 1.44 Å, order 0.70"], "charge_on_the_first_reactants_atoms_e": -0.38, "spin_on_them": 1.94, "structure_Å": "Ir 0.00 0.00 0.00; Cl -0.76 0.02 2.12; Cl 0.17 2.76 0.02; Cl -1.64 -0.95 -1.24; C 2.21 -1.23 -1.61; H 2.16 -1.86 -0.70; H 3.25 -1.09 -1.93; H 1.63 -1.72 -2.40; N 1.58 0.07 -1.32; C 1.62 0.97 -2.49; H 1.06 0.49 -3.30; H 1.13 1.92 -2.23; H 2.66 1.15 -2.79; N 1.94 0.65 -0.08; H 2.69 0.13 0.37; H 1.38 1.98 0.03"}], "lowest_complexes_found": [{"what": "the reactants' complex", "enthalpy_over_the_free_reactants_at_298_K_kJ_mol": {"ωB97M-V": -184.2, "PW6B95-D3(BJ)": -171.3, "PBE0-D3(BJ)": -177.3, "r²SCAN-D4": -175.4, "range": "12.9 kJ/mol, 7% of their mean size", "signs": "agree"}, "entropy_at_298_K_J_mol_K": -185.3, "parting": ["Ir–Cl 2.26 Å, order 0.93", "H–N 1.02 Å, order 0.94"], "forming": ["Ir–N 2.10 Å, order 0.57; summed over that group's 2 donor atoms, 0.61", "H–Cl 2.71 Å, order 0.02"], "charge_on_the_first_reactants_atoms_e": -0.34, "spin_on_them": 1.97}]}], "rates": {"whole_spin": "singlet", "no_saddle": "The methods enter only by the reaction's free energy, so their agreement says nothing of the rate's error.", "°C": [100, 200, 300, 400], "log10_rate_constant_cm3_per_molecule_and_s": {"hard spheres": [-9.5, -9.5, -9.4, -9.4]}, "ωB97M-V_log10_chance_per_collision": [0.0, 0.0, 0.0, 0.0], "ωB97M-V_limited_at_300_°C_by": "the reactants' meeting, so this is only a ceiling, and the need to line up can make the real rate far lower"}, "doubts": ["An open 5d shell has strong spin–orbit coupling, which is left out, and can move these energies by tens of kJ/mol.", "Some of these results are doubtful; see the notes after them."], "notes_on_the_results": {"doubts": ["The rate is the singlet path's, which the reactants in their lowest spins can reach only by a change of spin. That crossing wasn't calculated, and can make it far slower."]}, "run_times": ["search over shapes, conformers and spins, with the learned potential OrbMol-v2, 4 runs (2 to 14 atoms): 10 to 91 s each on 4 vCPUs (AMD EPYC, Intel Xeon).", "ωB97X-D3(BJ) relaxations and vibrations, and single points in four functionals, in PySCF, 2 runs (4 to 14 atoms): 2,063 to 2,136 s each on 16 vCPUs (AMD EPYC).", "ωB97X-D3(BJ) relaxations and vibrations, and single points in four functionals, in PySCF, 2 runs (2 to 12 atoms): 8 to 291 s each on 4 vCPUs (AMD EPYC).", "search for a reaction's path, with the learned potential OrbMol-v2, 3 runs (16 atoms): 481 to 564 s each on 16 vCPUs (AMD EPYC).", "ωB97X-D3(BJ) single points along a path, in PySCF (16 atoms): 699 s on 8 vCPUs (AMD EPYC).", "ωB97X-D3(BJ) saddle search and vibrations, and single points in four functionals, in PySCF (16 atoms): 2,473 s on 8 vCPUs (Intel Xeon).", "ωB97X-D3(BJ) relaxation of a complex, its vibrations, and single points in four functionals, in PySCF (16 atoms): 3,522 s on 8 vCPUs (AMD EPYC).", "CCSD(T) in a triple-zeta basis, and MP2 in that and a quadruple-zeta one, in PySCF, 2 runs (4 to 12 atoms): 357 to 628 s each on 8 vCPUs (AMD EPYC).", "CCSD(T) in a triple-zeta basis, and MP2 in that and a quadruple-zeta one, in PySCF (14 atoms): 3,532 s on 16 vCPUs (Intel Xeon).", "CCSD(T) in a triple-zeta basis, and MP2 in that and a quadruple-zeta one, in PySCF (2 atoms): 4 s on 4 vCPUs (AMD EPYC)."]}